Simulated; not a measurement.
{"formula": "LaRh2SnGe", "space_group": "P4/nmm", "property": "orbital make-up of the electronic states", "method": {"name": "r²SCAN, with Löwdin's projections of the states", "program": "our DFT code", "known_error": "In our tests on 61 crystals, our DFT code and VASP agreed within 0.05 eV on a centre and 1 point on a share nine times in ten, but another choice of orbitals often changes a share by 10 to 60% of itself, and typically moves a centre by 0.1 eV, or by 0.3 for an early metal's d and 0.7 for a metal's p."}, "notes": ["Our DFT code projects the states on free atoms' orbitals, made orthogonal by Löwdin's method, and our own script averages over energy, so counts and shares are approximate.", "A shell's centre is the mean energy of the middle 80% of its filled states, over all its element's atoms, and its marks are the means around their 10% and 90% points. Its count includes its share of the bonds, so a formally empty shell has one too.", "Energies are from the Fermi level, and states are counted down to −12 eV, or −17 for La 5d, Sn 5s, Sn 5p, Ge 4s and Ge 4p. A shell may have gaps between its marks, so its centre is a mean and needn't be a level. Weight in a distant band can pull a mark far out, and the centre too.", "Densities of states are of both spins, and are converged to about 5%, except beside narrow peaks and in dips. Those at the Fermi level are averaged over about 0.1 eV, so beside a steep edge they take in its tail.", "The rest of the states lies in shells that aren't named, such as most elements' outer s, or in no orbital, as between the atoms. Most metals' empty p shells aren't projected on, so their neighbours' counts and shares take in part of that weight.", "The d shell of La is wide enough to take in part of the neighbours' states, so its weight in the filled states and at the Fermi level can be too high.", "The f shell of La is empty in the free atom, so its count is mixed in from other states, and its weight in the filled states and at the Fermi level depends much on the projection.", "These states are calculated without spin–orbit coupling, which would split Sn 5p."], "structure": {"origin_choice": 2, "cell": {"a": 4.346, "c": 10.586}, "sites": [["La", "2c", 0.25, 0.25, 0.2391], ["Rh", "2a", 0.75, 0.25, 0], ["Rh", "2c", 0.25, 0.25, 0.6502], ["Sn", "2b", 0.75, 0.25, 0.5], ["Ge", "2c", 0.25, 0.25, 0.8804]], "relaxed_in": "r²SCAN", "starting_structure": "a guess, made by putting other elements into another crystal's structure, and relaxing or resizing it with learned potentials"}, "values": {"filled_shells": {"La 5d": {"electrons_per_atom": 2.0, "centre_eV": -2.57, "lower_mark_eV": -7.3, "upper_mark_eV": -0.3}, "La 4f": {"electrons_per_atom": 0.2, "centre_eV": -1.82, "lower_mark_eV": -4.5, "upper_mark_eV": -0.2}, "Rh 4d": {"electrons_per_atom": 8.4, "centre_eV": -2.64, "lower_mark_eV": -4.4, "upper_mark_eV": -1.2}, "Sn 5s": {"electrons_per_atom": 1.3, "centre_eV": -7.93, "lower_mark_eV": -10.1, "upper_mark_eV": -3.0}, "Sn 5p": {"electrons_per_atom": 2.6, "centre_eV": -3.37, "lower_mark_eV": -7.3, "upper_mark_eV": -0.5}, "Ge 4s": {"electrons_per_atom": 1.4, "centre_eV": -9.27, "lower_mark_eV": -9.9, "upper_mark_eV": -5.5}, "Ge 4p": {"electrons_per_atom": 2.7, "centre_eV": -3.46, "lower_mark_eV": -4.9, "upper_mark_eV": -0.9}}, "states_at_the_fermi_level_per_eV_per_atom": 0.58, "mean_states_per_eV_per_atom_in_ranges_from_the_fermi_level": {"−1.5 to 0 eV": 0.57, "−0.3 to 0 eV": 0.61, "0 to 0.3 eV": 0.52, "0 to 1.5 eV": 0.53}, "shares_at_the_fermi_level_percent": {"Rh 4d": 37, "La 5d": 23, "Sn 5p": 15, "Ge 4p": 12, "La 4f": 3, "Ge 4s": 2, "Sn 5s": 1, "the rest": 6}, "states_at_the_fermi_level_per_eV_per_atom_of_its_element": {"La 5d": 0.67, "La 4f": 0.079, "Rh 4d": 0.54, "Sn 5s": 0.033, "Sn 5p": 0.45, "Ge 4s": 0.063, "Ge 4p": 0.36}}, "ground_state": {"method": "r²SCAN", "program": "our DFT code", "energy_above_hull_meV_per_atom": 0, "magnetic_order": "none"}, "notes_on_the_results": {"notes": ["Within 1.5 eV of the Fermi level the density of states, per eV and atom and averaged over about 0.1 eV, is highest (0.82) at the lower end of that range. Within 1.5 eV of the Fermi level it is lowest (0.39) at +1.15 eV."]}, "run_times": {"this_property": ["Our DFT code, r²SCAN single point with density of states (10 atoms, 256 k-points, 1,575-point k-mesh for the density of states): 19 s on 16 vCPUs (AMD EPYC)."]}}